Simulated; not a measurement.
{"material": "F-43m AlSb(110) on Fm-3m PbS(100)", "family": "junctions of semiconductors and insulators", "design": {"substrate": "PbS", "film": "AlSb", "fit": 1}, "method": "One abrupt interface between two stoichiometric slabs in vacuum, at 0 K, with the film strained to the substrate. Indices are on the axes of each space group's standard setting. Each crystal was relaxed beforehand in r²SCAN+rVV10 in VASP. The learned potential PET-MAD ranked its faces and endings, and with D3 chose the arrangement, and but for magnetic metals and some other magnets set the film's thinning and inner displacements and each slab's far face, which DFT holds as they are. r²SCAN+rVV10 in our DFT code (PAW, 480 eV, dipole correction) relaxed up to 6 Å on each side of the interface, and the same atoms of each slab alone, for up to three pairs of endings. The values are those of the pair with the highest work of separation less the cost of its two cuts, which is the potential's less what the bare slabs gain in DFT. Band edges are those of the unstrained bulk crystals in HSE06, plus any spin–orbit shift, lined up by the atoms' potentials in each slab's middle, and followed to the interface along any field there. The spin–orbit shifts of PbS are HSE06's own, on that build. They're how far the whole zone's edges move, against the mean potential, when the coupling is turned on. The spin–orbit shifts of AlSb are from r²SCAN in VASP.", "check_against_measurements": {"summary": "The valence offsets were compared with published measurements on 103 pairs, whatever face was measured, and the conduction offsets on 40, many of them derived from measured gaps. They were 0.91 and 0.93 eV off (root mean square). Half of the valence offsets were within 0.38 eV, but 19 missed by over 1 eV, and the worst by 3.9 eV. Sorted afterwards, those with a face that is said to be made neutral by a partly filled plane, or with a warning of a field, did no better than predicting no change, and those with a gap of over 6 eV were about 1.2 eV off. The work and the dipole are unchecked. About a fifth of the library was added after this comparison: most of its magnets, ordered alloys and semimetals, every crystal of over 24 atoms, and those with Pr, Nd or a noble gas.", "properties": {"valence offset": {"bar": "missed, with a mean error in a change of 0.92 eV, against a bar of 0.35 and 1.76 for predicting no change", "least_change_taken_as_resolved": "0.95 eV"}, "conduction offset": {"bar": "missed, with a mean error in a change of 0.70 eV, against a bar of 0.35 and 1.42 for predicting no change", "least_change_taken_as_resolved": "0.95 eV"}}}, "known_limit": "Our DFT code often warns that a k-mesh, which is shifted off Γ, lacks the crystal's symmetry. For 107 bulk crystals with that warning, the HSE06 gaps were within 0.1 eV of VASP's. Its effect on the slabs is untested.", "warnings": ["Nothing tests how far the two crystals would react in time, or whether this interface could be grown. Other faces, endings or oxygen contents can give very different values."], "caution": "Some of these results are doubtful; see the notes after them.", "substrate": {"formula": "PbS", "space_group": "Fm-3m", "lattice_lengths_A": [5.944, 5.944, 5.944], "face": "(100)", "cells_in_the_ending": 1, "outer_planes_before_relaxing": "PbS, PbS at 3.0 Å", "on_the_relaxed_bare_face": "each element's outermost atom lies at a depth of 0.0 Å for Pb and 0.0 Å for S", "hse06_gap_eV": 0.3, "r2scan_rvv10_gap_without_spin_orbit_coupling_eV": 0.59, "spin_orbit_coupling_included": true, "bare_ionisation_energy_eV": 4.4, "bare_electron_affinity_eV": 4.1}, "film": {"formula": "AlSb", "space_group": "F-43m", "lattice_lengths_A": [6.165, 6.165, 6.165], "face": "(110)", "cells_in_the_ending": 1, "outer_planes_before_relaxing": "AlSb, AlSb at 2.2 Å", "on_the_relaxed_bare_face": "each element's outermost atom lies at a depth of 0.0 Å for Sb and 0.8 Å for Al", "note": "The lattice lengths are the unstrained crystal's, and the bare levels the strained film's.", "hse06_gap_eV": 1.55, "r2scan_rvv10_gap_without_spin_orbit_coupling_eV": 1.45, "spin_orbit_coupling_included": true, "bare_ionisation_energy_eV": 5.02, "bare_electron_affinity_eV": 3.47}, "fit": "2 cells of AlSb(110) on 3 of PbS(100), with [1-10] along [011], in 53.0 Å² and 92 atoms; the film is strained by +2.3% and −3.6% in the plane and −0.1% along its normal", "values": {"valence_offset_eV": null, "conduction_offset_eV": null, "work_of_separation_J_per_m2": 0.69, "shortest_distance_across_A": 2.32, "interface_dipole_eV": null, "alignment": null}, "standard_errors": {}, "definitions": {"valence_offset_eV": "The film's valence edge less the substrate's.", "conduction_offset_eV": "The film's conduction edge less the substrate's.", "work_of_separation_J_per_m2": "The energy to part the interface into two relaxed slabs, with the film still strained.", "shortest_distance_across_A": "The shortest distance between an atom of the substrate and one of the film.", "interface_dipole_eV": "How far joining raises the film's levels against the substrate's, from where a common vacuum level puts them."}, "search": ["the learned potential PET-MAD, with D3's dispersion, relaxed 32 placings, and has a work of separation of 0.68 J/m² for this one", "PbS ends, before relaxing and in one cell of its face, in PbS, PbS at 3.0 Å", "AlSb ends, before relaxing and in one cell of its face, in AlSb, AlSb at 2.2 Å"], "other_endings": [], "bonding": "shortest distance across 2.32 Å (Al–S, the film's atom first); contacts within 1.17 times their covalent radii and 0.7 Å of both atoms' shortest: Al–S 3.8 per nm² at 2.32 Å, Sb–Pb 3.8 per nm² at 2.93–3.02 Å", "structure": {"cell_A": [[4.203, 0.0, 0.0], [0.0, 12.61, 0.0], [0.0, 0.0, 60.48]], "symbols": "Pb S Pb S Pb S Pb S Pb S Pb S Pb S Pb S Pb S Pb S Pb S Pb S Pb S Pb S Pb S Pb S Pb S Pb S Pb S Pb S Pb S Pb S Pb S Pb S Al Sb Al Sb Al Sb Al Sb Al Sb Al Sb Al Sb Al Sb Al Sb Al Sb Al Sb Al Sb Al Sb Al Sb Al Sb Al Sb Al Sb Al Sb Al Sb Al Sb Al Sb Al Sb", "substrate_atoms": 48, "positions_from_the_learned_potential_A": [[2.11, 2.1, 7.37], [0.01, 0.01, 7.42], [0.0, 12.61, 10.19], [2.11, 2.1, 10.15], [2.1, 2.1, 13.3], [0.0, 0.0, 13.3], [0.0, 0.0, 16.27], [2.1, 2.1, 16.27], [2.1, 2.1, 19.24], [0.0, 0.0, 19.24], [0.0, 0.0, 22.22], [2.1, 2.1, 22.22], [2.11, 2.13, 25.18], [0.01, 12.54, 25.4], [0.01, 0.19, 28.19], [2.12, 2.27, 27.92], [2.11, 6.31, 7.37], [0.01, 4.21, 7.42], [0.0, 4.2, 10.19], [2.11, 6.3, 10.15], [2.1, 6.3, 13.3], [0.0, 4.2, 13.3], [4.2, 4.2, 16.27], [2.1, 6.3, 16.27], [2.1, 6.3, 19.24], [4.2, 4.2, 19.24], [0.0, 4.2, 22.22], [2.1, 6.3, 22.22], [2.1, 6.32, 25.05], [0.01, 4.23, 25.08], [0.02, 4.08, 28.21], [2.13, 6.28, 29.27], [2.11, 10.51, 7.37], [0.01, 8.41, 7.42], [0.0, 8.4, 10.19], [2.11, 10.51, 10.15], [2.1, 10.51, 13.3], [0.0, 8.41, 13.3], [0.0, 8.41, 16.27], [2.1, 10.51, 16.27], [2.1, 10.51, 19.24], [0.0, 8.41, 19.24], [0.0, 8.41, 22.22], [2.1, 10.51, 22.22], [2.1, 10.44, 25.16], [0.01, 8.39, 25.08], [0.03, 8.13, 28.74], [2.12, 10.9, 28.66], [2.13, 10.64, 52.28], [0.03, 9.33, 53.11], [0.03, 8.01, 50.78], [2.13, 6.39, 50.64], [2.13, 11.12, 48.49], [0.03, 9.5, 48.53], [0.03, 7.98, 46.33], [2.13, 6.37, 46.33], [2.13, 11.14, 44.16], [0.02, 9.53, 44.16], [0.03, 7.98, 41.98], [2.13, 6.37, 41.98], [2.13, 11.14, 39.8], [0.02, 9.53, 39.8], [0.03, 7.98, 37.62], [2.13, 6.37, 37.62], [2.12, 11.25, 35.34], [0.02, 9.66, 35.56], [0.02, 7.93, 33.6], [2.13, 6.4, 33.49], [2.13, 10.8, 30.97], [0.03, 9.34, 31.42], [2.13, 4.33, 52.28], [0.03, 3.03, 53.11], [0.03, 1.71, 50.78], [2.13, 0.09, 50.64], [2.13, 4.81, 48.49], [0.03, 3.19, 48.53], [0.03, 1.68, 46.33], [2.13, 0.07, 46.33], [2.13, 4.83, 44.16], [0.02, 3.22, 44.16], [0.03, 1.68, 41.98], [2.13, 0.07, 41.98], [2.13, 4.83, 39.8], [0.02, 3.22, 39.8], [0.03, 1.68, 37.62], [2.13, 0.07, 37.62], [2.13, 4.72, 35.51], [0.03, 3.12, 35.4], [0.03, 1.67, 33.12], [2.13, 0.06, 33.0], [2.13, 5.03, 31.24], [0.03, 3.45, 31.16]], "relaxed_positions_A": [[2.11, 2.1, 7.37], [0.01, 0.01, 7.42], [0.0, 12.61, 10.19], [2.11, 2.1, 10.15], [2.1, 2.1, 13.3], [0.0, 0.0, 13.3], [0.0, 0.0, 16.27], [2.1, 2.1, 16.27], [2.1, 2.1, 19.24], [0.0, 0.0, 19.24], [0.0, 0.0, 22.22], [2.1, 2.1, 22.22], [2.11, 2.12, 25.18], [0.01, 12.56, 25.39], [0.02, 0.21, 28.24], [2.12, 2.29, 27.91], [2.11, 6.31, 7.37], [0.01, 4.21, 7.42], [0.0, 4.2, 10.19], [2.11, 6.3, 10.15], [2.1, 6.3, 13.3], [0.0, 4.2, 13.3], [4.2, 4.2, 16.27], [2.1, 6.3, 16.27], [2.1, 6.3, 19.24], [4.2, 4.2, 19.24], [0.0, 4.2, 22.22], [2.1, 6.3, 22.22], [2.1, 6.31, 25.06], [0.01, 4.23, 25.04], [0.02, 4.13, 28.18], [2.13, 6.28, 29.28], [2.11, 10.51, 7.37], [0.01, 8.41, 7.42], [0.0, 8.4, 10.19], [2.11, 10.51, 10.15], [2.1, 10.51, 13.3], [0.0, 8.41, 13.3], [0.0, 8.41, 16.27], [2.1, 10.51, 16.27], [2.1, 10.51, 19.24], [0.0, 8.41, 19.24], [0.0, 8.41, 22.22], [2.1, 10.51, 22.22], [2.1, 10.45, 25.18], [0.0, 8.4, 25.05], [0.03, 8.11, 28.72], [2.12, 10.88, 28.63], [2.13, 10.64, 52.29], [0.02, 9.33, 53.12], [0.03, 8.01, 50.79], [2.13, 6.39, 50.65], [2.13, 11.11, 48.49], [0.03, 9.5, 48.54], [0.03, 7.98, 46.34], [2.13, 6.37, 46.34], [2.13, 11.13, 44.16], [0.02, 9.52, 44.16], [0.03, 7.98, 41.98], [2.13, 6.37, 41.98], [2.13, 11.13, 39.8], [0.02, 9.52, 39.8], [0.03, 7.98, 37.63], [2.13, 6.37, 37.63], [2.13, 11.25, 35.35], [0.02, 9.65, 35.55], [0.02, 7.94, 33.58], [2.13, 6.4, 33.47], [2.12, 10.81, 30.95], [0.02, 9.34, 31.38], [2.13, 4.33, 52.29], [0.02, 3.03, 53.12], [0.03, 1.71, 50.79], [2.13, 0.08, 50.65], [2.13, 4.81, 48.49], [0.03, 3.19, 48.54], [0.03, 1.68, 46.34], [2.13, 0.07, 46.34], [2.13, 4.83, 44.16], [0.02, 3.22, 44.16], [0.03, 1.68, 41.98], [2.13, 0.07, 41.98], [2.13, 4.83, 39.8], [0.02, 3.22, 39.8], [0.03, 1.68, 37.63], [2.13, 0.07, 37.63], [2.13, 4.73, 35.51], [0.03, 3.13, 35.4], [0.03, 1.68, 33.13], [2.13, 0.06, 32.99], [2.13, 5.02, 31.23], [0.02, 3.41, 31.11]], "largest_force_eV_per_A": 0.048}, "notes_on_the_results": {"warnings": ["Spin–orbit coupling may close or invert PbS's gap, so its edges may be out by a few tenths of an eV.", "The comparison with measurements had no search of the whole zone, and took every spin–orbit shift from r²SCAN, so it doesn't test how the edges of PbS are found here."], "why_null": "Values of valence_offset_eV, conduction_offset_eV, interface_dipole_eV and alignment that aren't known to be sound are left out."}, "run_times": ["structure search with the learned potential PET-MAD and D3 (92 atoms): 121 s on 16 vCPUs (AMD EPYC).", "r²SCAN+rVV10 potentials and edges of a bulk crystal in our DFT code, 2 runs (2 atoms): 5 to 8 s each on 16 vCPUs (AMD EPYC).", "HSE06 band edges of a bulk crystal in our DFT code, 2 runs (2 atoms): 8 to 15 s each on 16 vCPUs (AMD EPYC).", "r²SCAN+rVV10 relaxation of a slab in our DFT code, 3 runs (44 to 92 atoms): 18 to 389 s each on 16 vCPUs (AMD EPYC, Intel Xeon).", "r²SCAN+rVV10 single point of a slab in our DFT code, 3 runs (44 to 92 atoms): 16 to 89 s each on 16 vCPUs (AMD EPYC).", "HSE06 band edges of PbS, at listed points and over the zone, in our DFT code (2 atoms): 9 s on 16 vCPUs (AMD EPYC).", "HSE06 band edges of PbS over the zone, without and with spin–orbit coupling, each started from r²SCAN, in our DFT code (2 atoms): 54 s on 16 vCPUs (Intel Xeon).", "HSE06 band edges of AlSb, at listed points and over the zone, in our DFT code (2 atoms): 10 s on 16 vCPUs (AMD EPYC)."]}